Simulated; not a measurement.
{"material": "P6₃/mmc BN(0001) on P-3m1 TiS₂(0001)", "family": "junctions of semiconductors and insulators", "design": {"substrate": "TiS2", "film": "BN", "fit": 1}, "method": "One abrupt interface between two stoichiometric slabs in vacuum, at 0 K, with the film strained to the substrate. Indices are on the axes of each space group's standard setting. Each crystal was relaxed beforehand in r²SCAN+rVV10 in VASP. The learned potential PET-MAD ranked its faces and endings, and with D3 chose the arrangement, and but for magnetic metals and some other magnets set the film's thinning and inner displacements and each slab's far face, which DFT holds as they are. r²SCAN+rVV10 in our DFT code (PAW, 480 eV, dipole correction) relaxed up to 6 Å on each side of the interface, and the same atoms of each slab alone, for up to three pairs of endings. The values are those of the pair with the highest work of separation less the cost of its two cuts, which is the potential's less what the bare slabs gain in DFT. Band edges are those of the unstrained bulk crystals in HSE06, plus any spin–orbit shift from r²SCAN in VASP, lined up by the atoms' potentials in each slab's middle, and followed to the interface along any field there.", "check_against_measurements": {"summary": "The valence offsets were compared with published measurements on 103 pairs, whatever face was measured, and the conduction offsets on 40, many of them derived from measured gaps. They were 0.91 and 0.93 eV off (root mean square). Half of the valence offsets were within 0.38 eV, but 19 missed by over 1 eV, and the worst by 3.9 eV. Sorted afterwards, those with a face that is said to be made neutral by a partly filled plane, or with a warning of a field, did no better than predicting no change, and those with a gap of over 6 eV were about 1.2 eV off. The work and the dipole are unchecked. About a fifth of the library was added after this comparison: most of its magnets, ordered alloys and semimetals, every crystal of over 24 atoms, and those with Pr, Nd or a noble gas.", "properties": {"valence offset": {"bar": "missed, with a mean error in a change of 0.92 eV, against a bar of 0.35 and 1.76 for predicting no change", "least_change_taken_as_resolved": "0.95 eV"}, "conduction offset": {"bar": "missed, with a mean error in a change of 0.70 eV, against a bar of 0.35 and 1.42 for predicting no change", "least_change_taken_as_resolved": "0.95 eV"}}}, "warnings": ["Nothing tests how far the two crystals would react in time, or whether this interface could be grown. Other faces, endings or oxygen contents can give very different values."], "substrate": {"formula": "TiS2", "space_group": "P-3m1", "lattice_lengths_A": [3.412, 3.412, 5.724], "face": "(0001)", "cells_in_the_ending": 1, "outer_planes_before_relaxing": "S, Ti at 1.4 Å, S at 2.8 Å", "on_the_relaxed_bare_face": "each element's outermost atom lies at a depth of 0.0 Å for S and 1.4 Å for Ti", "hse06_gap_eV": 0.61, "r2scan_rvv10_gap_without_spin_orbit_coupling_eV": 0.12, "spin_orbit_coupling_included": false, "bare_ionisation_energy_eV": 6.28, "bare_electron_affinity_eV": 5.67}, "film": {"formula": "BN", "space_group": "P6_3/mmc", "lattice_lengths_A": [2.502, 2.502, 6.471], "face": "(0001)", "cells_in_the_ending": 1, "outer_planes_before_relaxing": "BN, BN at 3.2 Å", "on_the_relaxed_bare_face": "each element's outermost atom lies at a depth of 0.0 Å for B and 0.0 Å for N", "note": "The lattice lengths are the unstrained crystal's, and the bare levels the strained film's.", "hse06_gap_eV": 5.52, "r2scan_rvv10_gap_without_spin_orbit_coupling_eV": 4.72, "spin_orbit_coupling_included": false, "bare_ionisation_energy_eV": 6.62, "bare_electron_affinity_eV": 1.1}, "fit": "13 cells of BN(0001) on 7 of TiS₂(0001), with [52-70] along [5-4-10], in 70.6 Å² and 240 atoms; the film is strained by +0.1% and +0.1% in the plane and +0.4% along its normal", "values": {"valence_offset_eV": -0.64, "conduction_offset_eV": 4.26, "work_of_separation_J_per_m2": 0.34, "shortest_distance_across_A": 3.29, "interface_dipole_eV": -0.31, "alignment": "straddling (type I), with the lower conduction edge in TiS₂ and the higher valence edge in TiS₂"}, "standard_errors": {}, "definitions": {"valence_offset_eV": "The film's valence edge less the substrate's.", "conduction_offset_eV": "The film's conduction edge less the substrate's.", "work_of_separation_J_per_m2": "The energy to part the interface into two relaxed slabs, with the film still strained.", "shortest_distance_across_A": "The shortest distance between an atom of the substrate and one of the film.", "interface_dipole_eV": "How far joining raises the film's levels against the substrate's, from where a common vacuum level puts them."}, "search": ["the learned potential PET-MAD, with D3's dispersion, relaxed 32 placings, and has a work of separation of 0.50 J/m² for this one", "TiS₂ ends, before relaxing and in one cell of its face, in S, Ti at 1.4 Å, S at 2.8 Å", "BN ends, before relaxing and in one cell of its face, in BN, BN at 3.2 Å"], "other_endings": [], "bonding": "shortest distance across 3.29 Å (B–S, the film's atom first); contacts within 1.17 times their covalent radii and 0.7 Å of both atoms' shortest: none", "structure": {"cell_A": [[-1.706, 8.865, 0.0], [-6.824, -5.91, 0.0], [0.0, 0.0, 53.76]], "symbols": "S Ti S S Ti S S Ti S S Ti S S Ti S S Ti S S Ti S S Ti S S Ti S S Ti S S Ti S S Ti S S Ti S S Ti S S Ti S S Ti S S Ti S S Ti S S Ti S S Ti S S Ti S S Ti S S Ti S S Ti S S Ti S S Ti S S Ti S S Ti S B N B N B N B N B N B N B N B N B N B N B N B N B N B N B N B N B N B N B N B N B N B N B N B N B N B N B N B N B N B N B N B N B N B N B N B N B N B N B N B N B N B N B N B N B N B N B N B N B N B N B N B N B N B N B N B N B N B N B N B N B N B N B N B N B N B N B N B N B N B N B N B N B N B N B N B N B N B N", "substrate_atoms": 84, "positions_from_the_learned_potential_A": [[-3.41, -1.98, 6.99], [-5.12, -2.97, 8.4], [-5.12, -0.99, 9.81], [-3.41, -1.97, 12.72], [-5.12, -2.96, 14.12], [-5.12, -0.98, 15.53], [-3.41, -1.97, 18.44], [-5.12, -2.96, 19.85], [-5.12, -0.98, 21.25], [-3.41, -1.97, 24.17], [-5.12, -2.96, 25.57], [-5.12, -0.99, 26.99], [-5.12, 0.98, 6.99], [-6.83, -0.01, 8.4], [-6.83, 1.97, 9.81], [-5.12, 0.98, 12.72], [-6.82, -0.0, 14.12], [-6.82, 1.97, 15.53], [-5.12, 0.98, 18.44], [-6.82, -0.0, 19.85], [-6.82, 1.97, 21.25], [-5.12, 0.98, 24.16], [-6.82, -0.0, 25.57], [-6.82, 1.97, 26.98], [-1.71, 0.98, 6.99], [-3.42, -0.01, 8.4], [-3.41, 1.97, 9.81], [-1.71, 0.98, 12.72], [-3.41, -0.0, 14.12], [-3.41, 1.97, 15.53], [-1.71, 0.98, 18.44], [-3.41, -0.0, 19.85], [-3.41, 1.97, 21.25], [-1.71, 0.98, 24.17], [-3.41, -0.0, 25.57], [-3.41, 1.97, 26.98], [-3.41, 3.93, 6.99], [-5.12, 2.94, 8.4], [-5.12, 4.92, 9.81], [-3.41, 3.94, 12.72], [-5.12, 2.96, 14.12], [-5.12, 4.93, 15.53], [-3.41, 3.94, 18.44], [-5.12, 2.96, 19.85], [-5.12, 4.93, 21.25], [-3.41, 3.94, 24.16], [-5.12, 2.95, 25.56], [-5.12, 4.92, 26.99], [-6.83, 3.93, 6.99], [-1.71, 8.85, 8.4], [-6.83, -3.94, 9.81], [-6.82, 3.94, 12.72], [0.0, 0.0, 14.12], [-6.82, -3.94, 15.53], [-6.82, 3.94, 18.44], [0.0, 0.0, 19.85], [-6.82, -3.94, 21.25], [-6.83, 3.94, 24.16], [-8.53, 2.95, 25.57], [-6.83, -3.94, 26.99], [-6.83, -1.98, 6.99], [-1.71, 2.94, 8.4], [-1.71, 4.92, 9.81], [-6.82, -1.97, 12.72], [-1.71, 2.96, 14.12], [-1.71, 4.93, 15.53], [-6.82, -1.97, 18.44], [-1.71, 2.96, 19.85], [-1.71, 4.93, 21.25], [-6.82, -1.97, 24.16], [-1.7, 2.95, 25.57], [-1.7, 4.92, 26.99], [-1.71, 6.89, 6.99], [-3.42, 5.9, 8.4], [-1.71, -0.99, 9.81], [-1.71, 6.9, 12.72], [-3.41, 5.91, 14.12], [-1.71, -0.98, 15.53], [-1.71, 6.9, 18.44], [-3.41, 5.91, 19.85], [-1.71, -0.98, 21.25], [-1.71, 6.89, 24.17], [-3.41, 5.91, 25.58], [-1.71, -0.99, 26.99], [-5.64, -2.82, 46.77], [-5.78, -4.26, 46.77], [-5.79, -4.29, 43.44], [-5.65, -2.85, 43.44], [-5.65, -2.84, 40.07], [-5.79, -4.28, 40.07], [-5.79, -4.28, 36.82], [-5.65, -2.84, 36.82], [-5.66, -2.84, 33.46], [-5.79, -4.28, 33.46], [-5.78, -4.27, 30.15], [-5.64, -2.83, 30.15], [-6.3, 3.77, 46.77], [-6.43, 2.33, 46.77], [-6.44, 2.3, 43.44], [-6.31, 3.74, 43.44], [-6.31, 3.75, 40.07], [-6.44, 2.31, 40.07], [-6.44, 2.31, 36.82], [-6.31, 3.75, 36.82], [-6.31, 3.75, 33.46], [-6.45, 2.32, 33.46], [-6.43, 2.32, 30.15], [-6.3, 3.76, 30.15], [-4.86, 5.81, 46.77], [-4.99, 4.37, 46.77], [-5.0, 4.35, 43.44], [-4.87, 5.79, 43.44], [-4.87, 5.8, 40.07], [-5.0, 4.36, 40.07], [-5.0, 4.36, 36.82], [-4.87, 5.8, 36.82], [-4.87, 5.8, 33.46], [-5.0, 4.36, 33.46], [-4.99, 4.37, 30.15], [-4.85, 5.81, 30.19], [-5.25, 1.49, 46.77], [-5.38, 0.06, 46.77], [-5.39, 0.03, 43.44], [-5.26, 1.47, 43.44], [-5.26, 1.48, 40.07], [-5.39, 0.04, 40.07], [-5.39, 0.04, 36.82], [-5.26, 1.48, 36.82], [-5.26, 1.48, 33.46], [-5.4, 0.04, 33.46], [-5.38, 0.05, 30.15], [-5.25, 1.49, 30.15], [-3.81, 3.54, 46.77], [-3.94, 2.1, 46.77], [-3.95, 2.07, 43.44], [-3.82, 3.51, 43.44], [-3.82, 3.53, 40.07], [-3.95, 2.09, 40.07], [-3.95, 2.09, 36.82], [-3.82, 3.53, 36.82], [-3.82, 3.53, 33.46], [-3.95, 2.09, 33.46], [-3.94, 2.09, 30.15], [-3.81, 3.53, 30.16], [-2.36, 5.59, 46.77], [-2.5, 4.15, 46.77], [-2.5, 4.12, 43.44], [-2.37, 5.56, 43.44], [-2.37, 5.57, 40.07], [-2.51, 4.13, 40.07], [-2.51, 4.13, 36.82], [-2.37, 5.57, 36.82], [-2.38, 5.57, 33.46], [-2.51, 4.13, 33.46], [-2.49, 4.14, 30.15], [-2.36, 5.58, 30.19], [-4.2, -0.78, 46.77], [-4.33, -2.22, 46.77], [-4.34, -2.25, 43.44], [-4.21, -0.81, 43.44], [-4.21, -0.79, 40.07], [-4.34, -2.23, 40.07], [-4.34, -2.23, 36.82], [-4.21, -0.79, 36.82], [-4.21, -0.79, 33.46], [-4.35, -2.23, 33.46], [-4.33, -2.22, 30.17], [-4.2, -0.78, 30.19], [-2.76, 1.27, 46.77], [-2.89, -0.17, 46.77], [-2.9, -0.2, 43.44], [-2.77, 1.24, 43.44], [-2.77, 1.25, 40.07], [-2.9, -0.19, 40.07], [-2.9, -0.19, 36.82], [-2.77, 1.25, 36.82], [-2.77, 1.25, 33.46], [-2.9, -0.18, 33.47], [-2.89, -0.18, 30.2], [-2.76, 1.26, 30.19], [-1.31, 3.31, 46.77], [-1.45, 1.87, 46.77], [-1.45, 1.85, 43.44], [-1.32, 3.29, 43.44], [-1.32, 3.3, 40.07], [-1.46, 1.86, 40.07], [-1.46, 1.86, 36.82], [-1.32, 3.3, 36.82], [-1.33, 3.3, 33.46], [-1.46, 1.86, 33.46], [-1.44, 1.86, 30.16], [-1.31, 3.3, 30.15], [-6.69, -0.55, 46.77], [-6.83, -1.99, 46.77], [-6.84, -2.02, 43.44], [-6.7, -0.58, 43.44], [-6.7, -0.57, 40.07], [-6.84, -2.0, 40.07], [-6.84, -2.0, 36.82], [-6.7, -0.57, 36.82], [-6.71, -0.56, 33.46], [-6.84, -2.0, 33.46], [-6.82, -2.0, 30.14], [-6.69, -0.56, 30.15], [-1.71, -1.01, 46.77], [-3.54, 6.42, 46.77], [-3.55, 6.39, 43.44], [-1.72, -1.03, 43.44], [-1.72, -1.02, 40.07], [-3.56, 6.41, 40.07], [-3.56, 6.41, 36.82], [-1.72, -1.02, 36.82], [-1.72, -1.02, 33.46], [-3.56, 6.41, 33.47], [-3.54, 6.41, 30.2], [-1.7, -1.01, 30.24], [-0.26, 1.04, 46.77], [-2.1, 8.47, 46.77], [-2.11, 8.44, 43.44], [-0.27, 1.01, 43.44], [-0.27, 1.03, 40.07], [-2.11, 8.45, 40.07], [-2.11, 8.45, 36.82], [-0.27, 1.03, 36.82], [-0.28, 1.03, 33.46], [-2.12, 8.45, 33.47], [-2.1, 8.46, 30.2], [-0.26, 1.03, 30.19], [-7.74, 1.72, 46.77], [-7.88, 0.28, 46.77], [-7.88, 0.25, 43.44], [-7.75, 1.69, 43.44], [-7.75, 1.71, 40.07], [-7.89, 0.27, 40.07], [-7.89, 0.27, 36.82], [-7.75, 1.71, 36.82], [-7.76, 1.71, 33.46], [-7.89, 0.27, 33.47], [-7.87, 0.28, 30.17], [-7.74, 1.72, 30.19]], "relaxed_positions_A": [[-3.41, -1.98, 6.99], [-5.12, -2.97, 8.4], [-5.12, -0.99, 9.81], [-3.41, -1.97, 12.72], [-5.12, -2.96, 14.12], [-5.12, -0.98, 15.53], [-3.41, -1.97, 18.44], [-5.12, -2.96, 19.85], [-5.12, -0.98, 21.25], [-3.41, -1.97, 24.15], [-5.12, -2.96, 25.55], [-5.12, -0.99, 26.96], [-5.12, 0.98, 6.99], [-6.83, -0.01, 8.4], [-6.83, 1.97, 9.81], [-5.12, 0.98, 12.72], [-6.82, 0.0, 14.12], [-6.82, 1.97, 15.53], [-5.12, 0.98, 18.44], [-6.82, 0.0, 19.85], [-6.82, 1.97, 21.25], [-5.12, 0.98, 24.15], [-6.82, -0.0, 25.55], [-6.82, 1.97, 26.96], [-1.71, 0.98, 6.99], [-3.42, -0.01, 8.4], [-3.41, 1.97, 9.81], [-1.71, 0.98, 12.72], [-3.41, 0.0, 14.12], [-3.41, 1.97, 15.53], [-1.71, 0.98, 18.44], [-3.41, 0.0, 19.85], [-3.41, 1.97, 21.25], [-1.71, 0.99, 24.15], [-3.41, -0.0, 25.55], [-3.41, 1.97, 26.96], [-3.41, 3.93, 6.99], [-5.12, 2.94, 8.4], [-5.12, 4.92, 9.81], [-3.41, 3.94, 12.72], [-5.12, 2.96, 14.12], [-5.12, 4.93, 15.53], [-3.41, 3.94, 18.44], [-5.12, 2.96, 19.85], [-5.12, 4.93, 21.25], [-3.41, 3.94, 24.15], [-5.12, 2.95, 25.55], [-5.12, 4.92, 26.95], [-6.83, 3.93, 6.99], [-1.71, 8.85, 8.4], [-6.83, -3.94, 9.81], [-6.82, 3.94, 12.72], [0.0, 0.0, 14.12], [-6.82, -3.94, 15.53], [-6.82, 3.94, 18.44], [0.0, 0.0, 19.85], [-6.82, -3.94, 21.25], [-6.83, 3.94, 24.15], [-8.53, 2.95, 25.55], [-6.82, -3.94, 26.96], [-6.83, -1.98, 6.99], [-1.71, 2.94, 8.4], [-1.71, 4.92, 9.81], [-6.82, -1.97, 12.72], [-1.71, 2.96, 14.12], [-1.71, 4.93, 15.53], [-6.82, -1.97, 18.44], [-1.71, 2.96, 19.85], [-1.71, 4.93, 21.25], [-6.83, -1.97, 24.15], [-1.71, 2.95, 25.55], [-1.7, 4.92, 26.96], [-1.71, 6.89, 6.99], [-3.42, 5.9, 8.4], [-1.71, -0.99, 9.81], [-1.71, 6.9, 12.72], [-3.41, 5.91, 14.12], [-1.71, -0.98, 15.53], [-1.71, 6.9, 18.44], [-3.41, 5.91, 19.85], [-1.71, -0.98, 21.25], [-1.71, 6.9, 24.15], [-3.41, 5.91, 25.55], [-1.7, -0.99, 26.96], [-5.64, -2.82, 46.73], [-5.77, -4.26, 46.73], [-5.78, -4.28, 43.4], [-5.65, -2.84, 43.4], [-5.65, -2.83, 40.03], [-5.78, -4.27, 40.03], [-5.78, -4.27, 36.78], [-5.65, -2.83, 36.78], [-5.66, -2.84, 33.47], [-5.79, -4.28, 33.47], [-5.78, -4.27, 30.2], [-5.65, -2.83, 30.2], [-6.3, 3.77, 46.73], [-6.43, 2.33, 46.73], [-6.44, 2.31, 43.4], [-6.31, 3.75, 43.4], [-6.31, 3.76, 40.03], [-6.44, 2.32, 40.03], [-6.44, 2.32, 36.78], [-6.31, 3.76, 36.78], [-6.31, 3.76, 33.47], [-6.44, 2.32, 33.47], [-6.43, 2.32, 30.2], [-6.3, 3.76, 30.19], [-4.86, 5.82, 46.73], [-4.99, 4.38, 46.73], [-5.0, 4.35, 43.4], [-4.87, 5.79, 43.4], [-4.87, 5.81, 40.03], [-5.0, 4.37, 40.03], [-5.0, 4.37, 36.78], [-4.87, 5.81, 36.78], [-4.87, 5.8, 33.47], [-5.0, 4.36, 33.47], [-4.99, 4.36, 30.2], [-4.86, 5.8, 30.23], [-5.25, 1.5, 46.73], [-5.38, 0.06, 46.73], [-5.39, 0.03, 43.4], [-5.26, 1.47, 43.4], [-5.26, 1.49, 40.03], [-5.39, 0.05, 40.03], [-5.39, 0.05, 36.78], [-5.26, 1.49, 36.78], [-5.26, 1.48, 33.47], [-5.39, 0.04, 33.47], [-5.38, 0.05, 30.2], [-5.25, 1.48, 30.19], [-3.81, 3.55, 46.73], [-3.94, 2.11, 46.73], [-3.95, 2.08, 43.4], [-3.82, 3.52, 43.4], [-3.82, 3.53, 40.03], [-3.95, 2.09, 40.03], [-3.95, 2.09, 36.78], [-3.82, 3.53, 36.78], [-3.82, 3.53, 33.47], [-3.95, 2.09, 33.47], [-3.94, 2.09, 30.2], [-3.81, 3.53, 30.19], [-2.36, 5.59, 46.73], [-2.49, 4.15, 46.73], [-2.5, 4.13, 43.4], [-2.37, 5.57, 43.4], [-2.37, 5.58, 40.03], [-2.5, 4.14, 40.03], [-2.5, 4.14, 36.78], [-2.37, 5.58, 36.78], [-2.37, 5.57, 33.47], [-2.51, 4.13, 33.47], [-2.5, 4.14, 30.2], [-2.37, 5.58, 30.23], [-4.2, -0.77, 46.73], [-4.33, -2.21, 46.73], [-4.34, -2.24, 43.4], [-4.21, -0.8, 43.4], [-4.21, -0.79, 40.03], [-4.34, -2.23, 40.03], [-4.34, -2.23, 36.78], [-4.21, -0.79, 36.78], [-4.21, -0.79, 33.47], [-4.34, -2.23, 33.47], [-4.33, -2.23, 30.22], [-4.2, -0.79, 30.23], [-2.76, 1.27, 46.73], [-2.89, -0.17, 46.73], [-2.9, -0.19, 43.4], [-2.77, 1.25, 43.4], [-2.77, 1.26, 40.03], [-2.9, -0.18, 40.03], [-2.9, -0.18, 36.78], [-2.77, 1.26, 36.78], [-2.77, 1.26, 33.47], [-2.9, -0.18, 33.48], [-2.89, -0.18, 30.25], [-2.76, 1.26, 30.23], [-1.31, 3.32, 46.73], [-1.44, 1.88, 46.73], [-1.45, 1.85, 43.4], [-1.32, 3.29, 43.4], [-1.32, 3.31, 40.03], [-1.45, 1.87, 40.03], [-1.45, 1.87, 36.78], [-1.32, 3.31, 36.78], [-1.32, 3.3, 33.47], [-1.46, 1.86, 33.47], [-1.45, 1.86, 30.22], [-1.32, 3.3, 30.19], [-6.69, -0.54, 46.73], [-6.82, -1.98, 46.73], [-6.83, -2.01, 43.4], [-6.7, -0.57, 43.4], [-6.7, -0.56, 40.03], [-6.83, -2.0, 40.03], [-6.83, -2.0, 36.78], [-6.7, -0.56, 36.78], [-6.71, -0.56, 33.47], [-6.84, -2.0, 33.47], [-6.83, -2.0, 30.19], [-6.7, -0.56, 30.2], [-1.71, -1.0, 46.73], [-3.54, 6.43, 46.73], [-3.55, 6.4, 43.4], [-1.72, -1.03, 43.4], [-1.72, -1.01, 40.03], [-3.55, 6.41, 40.03], [-3.55, 6.41, 36.78], [-1.72, -1.01, 36.78], [-1.72, -1.02, 33.48], [-3.56, 6.41, 33.48], [-3.55, 6.41, 30.25], [-1.71, -1.02, 30.27], [-0.26, 1.05, 46.73], [-2.1, 8.47, 46.73], [-2.11, 8.44, 43.4], [-0.27, 1.02, 43.4], [-0.27, 1.03, 40.03], [-2.11, 8.46, 40.03], [-2.11, 8.46, 36.78], [-0.27, 1.03, 36.78], [-0.28, 1.03, 33.47], [-2.11, 8.45, 33.48], [-2.1, 8.46, 30.25], [-0.27, 1.03, 30.23], [-7.74, 1.73, 46.73], [-7.87, 0.29, 46.73], [-7.88, 0.26, 43.4], [-7.75, 1.7, 43.4], [-7.75, 1.71, 40.03], [-7.88, 0.28, 40.03], [-7.88, 0.28, 36.78], [-7.75, 1.71, 36.78], [-7.76, 1.71, 33.47], [-7.89, 0.27, 33.47], [-7.88, 0.27, 30.22], [-7.75, 1.71, 30.23]], "largest_force_eV_per_A": 0.018}, "run_times": ["structure search with the learned potential PET-MAD and D3 (240 atoms): 1,414 s on 16 vCPUs (AMD EPYC).", "r²SCAN+rVV10 potentials and edges of a bulk crystal in our DFT code, 2 runs (3 to 4 atoms): 3 to 9 s each on 16 vCPUs (AMD EPYC, Intel Xeon).", "HSE06 band edges of a bulk crystal in our DFT code, 2 runs (3 to 4 atoms): 4 to 12 s each on 16 vCPUs (AMD EPYC, Intel Xeon).", "r²SCAN+rVV10 relaxation of a slab in our DFT code, 3 runs (84 to 240 atoms): 25 to 399 s each on 16 vCPUs (AMD EPYC, Intel Xeon).", "r²SCAN+rVV10 single point of a slab in our DFT code, 3 runs (84 to 240 atoms): 56 to 815 s each on 16 vCPUs (AMD EPYC, Intel Xeon)."]}